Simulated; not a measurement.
{"formula": "Ba7Ti2Ta4O21", "space_group": "R-3m", "property": "Raman spectrum", "method": {"name": "harmonic modes at Γ, from force constants, Born charges and Raman tensors by perturbation theory in r²SCAN, with Placzek's formula for a powder's areas at 532 nm and 300 K, off resonance", "program": "The DFT code, with our own scripts for the modes, their symmetries and their areas", "known_error": "In our tests on 40 insulators, half of 110 measured Raman lines were met within 1.4%, and nine in ten within 7%; the line of largest area was the one that is measured strongest in 8 of 10 crystals (whose spectra we took from memory), and no efficiency was set against a measured one."}, "notes": ["Strongest means of largest area. Widths aren't calculated, and a narrow line may stand taller.", "Only a few kinds of bond are examined in naming a mode's motion, so it may also stretch others.", "The values leave out spin–orbit coupling.", "The remaining notes are on the crystal's structure and ground state.", "In a wide-gap oxide of Ti, V, Nb, Ta, Mo or W, the gap in r²SCAN is typically 0 to 15% below the measured edge of absorption, by our tests."], "structure": {"cell": {"a": 5.767, "c": 49.67}, "sites": [["Ba", "3a", 0, 0, 0], ["Ba", "6c", 0, 0, 0.1503], ["Ba", "6c", 0, 0, 0.2357], ["Ba", "6c", 0, 0, 0.3818], ["Ti", "6c", 0, 0, 0.0747], ["Ta", "6c", 0, 0, 0.3081], ["Ta", "6c", 0, 0, 0.4553], ["O", "9e", 0.5, 0, 0], ["O", "18h", 0.1634, 0.8366, 0.0924], ["O", "18h", 0.1637, 0.8363, 0.4726], ["O", "18h", 0.1643, 0.8357, 0.7127]], "relaxed_in": "r²SCAN", "starting_structure": "a guess, made by putting other elements into another crystal's structure, and relaxing or resizing it with learned potentials"}, "values": {"lines_allowed_by_symmetry": 27, "strongest_line_cm-1": 734, "strongest_line_percent_of_area": 40, "strongest_line_efficiency_1e-9_per_cm_per_sr": 600, "total_efficiency_1e-9_per_cm_per_sr": 1500, "lines": [{"frequency_cm-1": 55, "symmetry": "Eg", "area_percent_of_strongest": 5, "kinetic_energy_and_motion": "Ba 47%, Ta 31%"}, {"frequency_cm-1": 92, "symmetry": "A1g", "area_percent_of_strongest": "<1", "kinetic_energy_and_motion": "Ba 70%, Ta 22%"}, {"frequency_cm-1": 97, "symmetry": "Eg", "area_percent_of_strongest": "<1", "kinetic_energy_and_motion": "Ba 73%, Ta 21%"}, {"frequency_cm-1": 107, "symmetry": "A1g", "area_percent_of_strongest": 7, "kinetic_energy_and_motion": "Ba 83%"}, {"frequency_cm-1": 111, "symmetry": "Eg", "area_percent_of_strongest": 4, "kinetic_energy_and_motion": "Ba 94%"}, {"frequency_cm-1": 117, "symmetry": "A1g", "area_percent_of_strongest": "<1", "kinetic_energy_and_motion": "Ba 90%"}, {"frequency_cm-1": 138, "symmetry": "A1g", "area_percent_of_strongest": 17, "kinetic_energy_and_motion": "Ba 45%, Ta 44%"}, {"frequency_cm-1": 140, "symmetry": "Eg", "area_percent_of_strongest": 2, "kinetic_energy_and_motion": "Ba 58%, Ta 35%"}, {"frequency_cm-1": 160, "symmetry": "Eg", "area_percent_of_strongest": "<1", "kinetic_energy_and_motion": "O 44%, Ta 43%"}, {"frequency_cm-1": 173, "symmetry": "Eg", "area_percent_of_strongest": "<1", "kinetic_energy_and_motion": "O 67%, Ti 16%"}, {"frequency_cm-1": 196, "symmetry": "A1g", "area_percent_of_strongest": "<1", "kinetic_energy_and_motion": "Ta 78%"}, {"frequency_cm-1": 221, "symmetry": "Eg", "area_percent_of_strongest": "<1", "kinetic_energy_and_motion": "O 80%"}, {"frequency_cm-1": 277, "symmetry": "Eg", "area_percent_of_strongest": "<1", "kinetic_energy_and_motion": "O 66%, Ta 28%"}, {"frequency_cm-1": 281, "symmetry": "A1g", "area_percent_of_strongest": 2, "kinetic_energy_and_motion": "Ti 58%, Ta 21%, O 20%"}, {"frequency_cm-1": 297, "symmetry": "Eg", "area_percent_of_strongest": 19, "kinetic_energy_and_motion": "O 86%"}, {"frequency_cm-1": 314, "symmetry": "Eg", "area_percent_of_strongest": 44, "kinetic_energy_and_motion": "O 69%, Ti 28%"}, {"frequency_cm-1": 362, "symmetry": "Eg", "area_percent_of_strongest": 2, "kinetic_energy_and_motion": "O 95%"}, {"frequency_cm-1": 402, "symmetry": "Eg", "area_percent_of_strongest": "<1", "kinetic_energy_and_motion": "O 99%"}, {"frequency_cm-1": 427, "symmetry": "A1g", "area_percent_of_strongest": "<1", "kinetic_energy_and_motion": "O 97%"}, {"frequency_cm-1": 440, "symmetry": "A1g", "area_percent_of_strongest": 1, "kinetic_energy_and_motion": "O 92%"}, {"frequency_cm-1": 465, "symmetry": "A1g", "area_percent_of_strongest": 2, "kinetic_energy_and_motion": "O 80%, Ti 18%"}, {"frequency_cm-1": 520, "symmetry": "Eg", "area_percent_of_strongest": 25, "kinetic_energy_and_motion": "O 93%; stretches Ti–O"}, {"frequency_cm-1": 573, "symmetry": "Eg", "area_percent_of_strongest": "<1", "kinetic_energy_and_motion": "O 82%, Ti 15%; stretches Ta–O and Ti–O"}, {"frequency_cm-1": 689, "symmetry": "Eg", "area_percent_of_strongest": 2, "kinetic_energy_and_motion": "O 91%; stretches Ta–O"}, {"frequency_cm-1": 734, "symmetry": "A1g", "area_percent_of_strongest": 100, "kinetic_energy_and_motion": "O 89%; stretches Ti–O"}, {"frequency_cm-1": 780, "symmetry": "A1g", "area_percent_of_strongest": 5, "kinetic_energy_and_motion": "O 96%; stretches Ta–O and Ti–O"}, {"frequency_cm-1": 861, "symmetry": "A1g", "area_percent_of_strongest": 10, "kinetic_energy_and_motion": "O 97%; stretches Ta–O"}], "optical_modes_by_where_symmetry_allows_them": {"Raman": "12A1g + 15Eg", "infrared": "14A2u + 18Eu", "neither Raman nor infrared": "4A1u + 3A2g"}, "mean_electronic_permittivity": 4.57}, "ground_state": {"method": "r²SCAN", "program": "dft", "energy_above_hull_meV_per_atom": 2, "magnetic_order": "none"}, "notes_on_the_results": {"notes": ["In the vibration at 734 cm⁻¹, with the largest move of an atom taken as 0.1 Å, the first-order changes of length include 0.00 to +0.08 Å for Ta–O (1.85 to 2.09 Å long, and changing most at 1.94), −0.10 to +0.12 Å for Ti–O (1.85 to 2.21 Å long, and changing most at 1.85) and −0.03 to 0.00 Å for Ba–O (2.67 to 3.05 Å long, and changing most at 2.75).", "For the three strongest lines, the sites with at least 15% of the kinetic energy are: O2 (52%) and O4 (32%) in the A1g line at 734 cm⁻¹; O3 (39%), Ti (28%) and O2 (18%) in the Eg line at 314 cm⁻¹; O2 (67%) and O4 (19%) in the Eg line at 520 cm⁻¹. An element's sites are numbered in the structure's order.", "A separate calculation of its harmonic spectrum, by frozen waves, found no imaginary mode at its own wavevectors."]}, "run_times": {"this_property": ["r²SCAN DFPT Γ-point phonons, permittivity and Born charges with their ground state (34 atoms, 25 k-points, further k-points of its own for the field's response): 75 s on 16 vCPUs (AMD EPYC).", "r²SCAN DFPT Raman tensors and χ⁽²⁾ with their ground state (34 atoms, 3×3×3 k-mesh, 4×4×4 k-mesh for the density and further k-points of its own for the field's response): 4.3 min on 16 vCPUs (Intel Xeon).", "Together these used 90 vCPU-minutes."]}}